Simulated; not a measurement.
{"material": "Pm-3m MgAg(110) on Amm2 BaTiO₃(010)", "family": "metals on semiconductors and insulators", "design": {"substrate": "BaTiO3 Amm2", "film": "MgAg", "fit": 1}, "method": "One abrupt interface between two stoichiometric slabs in vacuum, at 0 K, with the film strained to the substrate. Indices are on the axes of each space group's standard setting. Each crystal was relaxed beforehand in r²SCAN+rVV10 in VASP. The learned potential PET-MAD ranked its faces and endings, and with D3 chose the arrangement, and but for magnetic metals and some other magnets set the film's thinning and inner displacements and each slab's far face, which DFT holds as they are. r²SCAN+rVV10 in our DFT code (PAW, 480 eV, dipole correction) relaxed up to 6 Å on each side of the interface, and the same atoms of each slab alone, for up to three pairs of endings. The values are those of the pair with the highest work of separation less the cost of its two cuts, which is the potential's less what the bare slabs gain in DFT. Band edges are those of the unstrained bulk crystals in HSE06, plus any spin–orbit shift from r²SCAN in VASP, lined up by the atoms' potentials in each slab's middle, and followed to the interface along any field there.", "check_against_measurements": {"summary": "The barriers were compared with published measurements on 249 pairs, whatever face was measured and with a pair's two barriers related by its measured gap, and were 0.45 eV off for electrons and 0.53 for holes (root mean square), with the largest misses on wide gaps. Their differences between two substrates under one metal beat predicting none, though for electrons only narrowly without the gaps of over 5 eV, but those between two metals on one substrate didn't: they were 0.44 eV off against 0.38, though 70% of those measured at 0.2 eV or more had the right sign. The works were compared with those of 62 pairs, mostly from liquid drops on ceramics or glass and then raised by 28% (the median by which the solid metals' calculated surface energies exceed their liquids' measured surface tensions), and were 0.76 J/m² too high on average, most of all on nitrides, SiC and diamond, and their differences were worse than predicting none (1.04 against 0.54 J/m²). The dipole is unchecked. Where two metals' barriers were calculated to differ by 0.65 eV or more, the measured difference was typically a third of that, so a ranking of metals is the calculation's, and may not hold in real contacts. The 25 electron barriers that were calculated at 0.6 eV or less, with 1.5 eV or more for holes, were 0.5 eV too low on average. About a fifth of the library was added after this comparison: most of its magnets, ordered alloys and semimetals, every crystal of over 24 atoms, and those with Pr, Nd or a noble gas. Eleven electron barriers with those metals, seven of them Cr's, were then 0.77 eV off, or 0.43 without Cr on BN, which was 2.2 eV too low. Three more were stopped unfinished.", "properties": {"electron barrier": {"bar": "missed, with an error in a change of substrate of 0.63 eV, against a bar of 0.40 and 1.31 for predicting no change", "least_change_taken_as_resolved": "0.65 eV"}, "hole barrier": {"bar": "missed, with an error in a change of substrate of 0.80 eV, against a bar of 0.40 and 1.71 for predicting no change", "least_change_taken_as_resolved": "0.8 eV"}}, "failed": {"a barrier's change between two metals on one substrate": "an error of 0.44 eV, against a bar of 0.40 and 0.38 for predicting no change", "work of separation": "an error in a change of 1.04 J/m², against a bar of 0.45 and 0.54 for predicting no change"}}, "known_limit": "Against measurements of liquid metals on crystals with a gap, this method's works of separation did worse than predicting no change. They are those of ideal, clean faces, and can be many times the measured ones, above all on diamond, SiC and nitrides.", "warnings": ["Nothing tests how far the two crystals would react in time, or whether this interface could be grown. Other faces, endings or oxygen contents can give very different values."], "caution": "Some of these results are doubtful; see the notes after them.", "substrate": {"formula": "BaTiO3", "space_group": "Amm2", "lattice_lengths_A": [3.972, 5.668, 5.683], "face": "(010)", "cells_in_the_ending": 1, "outer_planes_before_relaxing": "O, BaTiO at 1.4 Å, O₂ at 2.8 Å (the cut goes through a plane of O₂, and leaves it partly filled, with O)", "on_the_relaxed_bare_face": "each element's outermost atom lies at a depth of 0.0 Å for O, 1.1 Å for Ba and 1.2 Å for Ti", "hse06_gap_eV": 3.52, "r2scan_rvv10_gap_without_spin_orbit_coupling_eV": 2.44, "spin_orbit_coupling_included": true, "bare_ionisation_energy_eV": 6.99, "bare_electron_affinity_eV": 3.48}, "film": {"formula": "MgAg", "space_group": "Pm-3m", "lattice_lengths_A": [3.286, 3.286, 3.286], "face": "(110)", "cells_in_the_ending": 1, "outer_planes_before_relaxing": "MgAg, MgAg at 2.3 Å", "on_the_relaxed_bare_face": "each element's outermost atom lies at a depth of 0.0 Å for Mg and 0.2 Å for Ag", "note": "The lattice lengths are the unstrained crystal's, and the bare levels the strained film's.", "bare_work_function_eV": 4.18}, "fit": "3 cells of MgAg(110) on 2 of BaTiO₃(010), with [1-11] along [001], in 45.1 Å² and 100 atoms; the film is strained by −0.1% and −1.3% in the plane and +0.6% along its normal", "values": {"electron_barrier_eV": 0.12, "hole_barrier_eV": 3.39, "work_of_separation_J_per_m2": 1.46, "shortest_distance_across_A": 1.97, "interface_dipole_eV": 0.58}, "standard_errors": {"electron_barrier_eV": 0.2, "hole_barrier_eV": 0.2, "interface_dipole_eV": 0.2}, "definitions": {"electron_barrier_eV": "The substrate's conduction edge less the Fermi level.", "hole_barrier_eV": "The Fermi level less the substrate's valence edge.", "work_of_separation_J_per_m2": "The energy to part the interface into two relaxed slabs, with the film still strained.", "shortest_distance_across_A": "The shortest distance between an atom of the substrate and one of the film.", "interface_dipole_eV": "How far joining raises the film's levels against the substrate's, from where a common vacuum level puts them.", "standard_errors": "Rough allowances for tied endings, a field in a slab, charge in r²SCAN's bands or a semimetal's gap on the k-mesh. They aren't statistical, and leave out the method's own error."}, "search": ["the learned potential PET-MAD, with D3's dispersion, relaxed 32 placings, and has a work of separation of 1.73 J/m² for this one", "BaTiO₃ ends, before relaxing and in one cell of its face, in O, BaTiO at 1.4 Å, O₂ at 2.8 Å (the cut goes through a plane of O₂, and leaves it partly filled, with O)", "MgAg ends, before relaxing and in one cell of its face, in MgAg, MgAg at 2.3 Å"], "other_endings": [], "bonding": "shortest distance across 1.97 Å (Mg–O, the film's atom first); contacts within 1.17 times their covalent radii and 0.7 Å of both atoms' shortest: Mg–O 11.1 per nm² at 1.97–2.07 Å, Ag–Ba 4.4 per nm² at 3.43–3.53 Å, Ag–Ti 2.2 per nm² at 3.48 Å", "structure": {"cell_A": [[0.0, 5.683, 0.0], [-7.943, 0.0, 0.0], [0.0, 0.0, 44.8]], "symbols": "O Ba Ti O O O Ba Ti O O O Ba Ti O O O Ba Ti O O O Ba Ti O O O Ba Ti O O O Ba Ti O O O Ba Ti O O O Ba Ti O O O Ba Ti O O O Ba Ti O O O Ba Ti O O O Ba Ti O O O Ba Ti O O Mg Ag Mg Ag Mg Ag Mg Ag Mg Ag Mg Ag Mg Ag Mg Ag Mg Ag Mg Ag Mg Ag Mg Ag Mg Ag Mg Ag Mg Ag", "substrate_atoms": 70, "positions_from_the_learned_potential_A": [[-1.99, 1.42, 7.06], [-3.97, 0.01, 8.12], [-1.98, 2.63, 8.3], [-3.98, 3.01, 8.22], [-1.99, 1.51, 9.72], [-1.99, 4.43, 9.61], [-3.97, 2.85, 11.1], [-1.98, 5.6, 11.05], [-3.97, 0.06, 11.05], [-1.99, 4.35, 12.47], [-1.99, 1.51, 12.51], [-3.97, 0.01, 13.91], [-1.99, 2.78, 13.91], [-3.97, 2.92, 13.91], [-1.99, 1.51, 15.3], [-1.99, 4.35, 15.35], [-3.97, 2.85, 16.74], [-1.99, 5.62, 16.74], [-3.97, 0.08, 16.74], [-1.99, 4.35, 18.14], [-1.99, 1.51, 18.18], [-3.97, 0.01, 19.58], [-1.99, 2.78, 19.58], [-3.97, 2.92, 19.58], [-1.98, 1.48, 21.02], [-1.99, 4.33, 21.09], [-3.97, 2.9, 22.36], [-1.99, 0.01, 22.38], [-3.97, 0.09, 22.47], [-2.01, 4.42, 23.96], [-1.98, 1.53, 23.86], [-3.95, 0.1, 25.3], [-2.03, 2.84, 25.12], [-3.96, 2.95, 25.26], [-1.75, 1.73, 26.66], [-5.96, 1.42, 7.06], [-7.94, 0.01, 8.12], [-5.95, 2.63, 8.3], [-0.0, 3.01, 8.22], [-5.96, 1.51, 9.72], [-5.96, 4.43, 9.61], [-7.94, 2.85, 11.1], [-5.95, 5.6, 11.05], [-0.0, 0.06, 11.05], [-5.96, 4.35, 12.47], [-5.96, 1.51, 12.51], [0.0, 0.01, 13.91], [-5.96, 2.78, 13.91], [0.0, 2.92, 13.91], [-5.96, 1.51, 15.3], [-5.96, 4.35, 15.35], [0.0, 2.85, 16.74], [-5.96, 5.62, 16.74], [0.0, 0.08, 16.74], [-5.96, 4.35, 18.14], [-5.96, 1.51, 18.18], [0.0, 0.01, 19.58], [-5.96, 2.78, 19.58], [0.0, 2.92, 19.58], [-5.96, 1.48, 21.03], [-5.96, 4.33, 21.09], [-0.0, 2.9, 22.38], [-5.96, 0.01, 22.38], [-7.94, 0.07, 22.48], [-5.92, 4.42, 23.95], [-5.97, 1.5, 23.9], [-7.94, 0.07, 25.27], [-5.91, 2.87, 25.09], [-0.01, 3.1, 25.27], [-6.1, 2.06, 26.78], [-7.67, 4.9, 37.74], [-7.67, 2.06, 37.51], [-6.35, 1.1, 35.28], [-1.06, 0.16, 35.36], [-7.67, 4.9, 33.01], [-7.67, 2.05, 33.01], [-6.41, 1.07, 30.64], [-1.13, 0.25, 30.83], [-0.02, 2.68, 27.28], [-7.73, 4.99, 28.66], [-2.38, 1.11, 37.74], [-2.37, 3.95, 37.51], [-1.06, 3.0, 35.28], [-3.7, 2.06, 35.36], [-2.38, 1.11, 33.01], [-2.38, 3.95, 33.01], [-1.02, 3.04, 30.6], [-3.73, 2.03, 30.53], [-2.29, 1.03, 28.4], [-2.46, 4.02, 28.33], [-5.02, 3.01, 37.74], [-5.02, 0.16, 37.51], [-3.7, 4.89, 35.28], [-6.35, 3.95, 35.36], [-5.03, 3.0, 33.01], [-5.03, 0.16, 33.01], [-3.66, 4.85, 30.75], [-6.25, 3.86, 30.73], [-5.08, 2.88, 28.24], [-4.97, 5.61, 28.53]], "relaxed_positions_A": [[-1.99, 1.42, 7.06], [-3.97, 0.01, 8.12], [-1.98, 2.63, 8.3], [-3.98, 3.01, 8.22], [-1.99, 1.51, 9.72], [-1.99, 4.43, 9.61], [-3.97, 2.85, 11.1], [-1.98, 5.6, 11.05], [-3.97, 0.06, 11.05], [-1.99, 4.35, 12.47], [-1.99, 1.51, 12.51], [-3.97, 0.01, 13.91], [-1.99, 2.78, 13.91], [-3.97, 2.92, 13.91], [-1.99, 1.51, 15.3], [-1.99, 4.35, 15.35], [-3.97, 2.85, 16.74], [-1.99, 5.62, 16.74], [-3.97, 0.08, 16.74], [-1.99, 4.35, 18.14], [-1.99, 1.51, 18.18], [-3.97, 0.01, 19.58], [-1.99, 2.78, 19.58], [-3.97, 2.92, 19.58], [-1.98, 1.47, 21.01], [-1.99, 4.33, 21.08], [-3.97, 2.89, 22.36], [-1.99, 0.01, 22.37], [-3.97, 0.09, 22.47], [-2.01, 4.41, 23.97], [-1.98, 1.55, 23.86], [-3.95, 0.09, 25.3], [-2.03, 2.84, 25.13], [-3.96, 2.94, 25.28], [-1.73, 1.71, 26.66], [-5.96, 1.42, 7.06], [-7.94, 0.01, 8.12], [-5.95, 2.63, 8.3], [-0.0, 3.01, 8.22], [-5.96, 1.51, 9.72], [-5.96, 4.43, 9.61], [-7.94, 2.85, 11.1], [-5.95, 5.6, 11.05], [-0.0, 0.06, 11.05], [-5.96, 4.35, 12.47], [-5.96, 1.51, 12.51], [0.0, 0.01, 13.91], [-5.96, 2.78, 13.91], [0.0, 2.92, 13.91], [-5.96, 1.51, 15.3], [-5.96, 4.35, 15.35], [0.0, 2.85, 16.74], [-5.96, 5.62, 16.74], [0.0, 0.08, 16.74], [-5.96, 4.35, 18.14], [-5.96, 1.51, 18.18], [0.0, 0.01, 19.58], [-5.96, 2.78, 19.58], [0.0, 2.92, 19.58], [-5.96, 1.47, 21.02], [-5.95, 4.33, 21.08], [-0.01, 2.9, 22.38], [-5.95, 0.01, 22.36], [-7.94, 0.07, 22.48], [-5.91, 4.41, 23.97], [-5.97, 1.52, 23.89], [-7.94, 0.07, 25.24], [-5.92, 2.86, 25.1], [0.0, 3.09, 25.27], [-6.12, 2.03, 26.78], [-7.68, 4.9, 37.83], [-7.67, 2.06, 37.6], [-6.36, 1.1, 35.37], [-1.06, 0.16, 35.45], [-7.68, 4.89, 33.1], [-7.68, 2.05, 33.1], [-6.4, 1.09, 30.7], [-1.11, 0.26, 30.89], [-0.03, 2.67, 27.29], [-7.72, 4.97, 28.68], [-2.38, 1.11, 37.83], [-2.38, 3.95, 37.6], [-1.06, 3.0, 35.37], [-3.71, 2.05, 35.45], [-2.38, 1.1, 33.1], [-2.38, 3.94, 33.1], [-1.02, 3.04, 30.63], [-3.73, 2.03, 30.57], [-2.28, 1.01, 28.41], [-2.46, 4.01, 28.38], [-5.03, 3.0, 37.83], [-5.03, 0.16, 37.6], [-3.71, 4.89, 35.37], [-6.36, 3.95, 35.45], [-5.03, 3.0, 33.1], [-5.03, 0.16, 33.1], [-3.66, 4.86, 30.8], [-6.26, 3.88, 30.8], [-5.12, 2.88, 28.27], [-4.98, 5.6, 28.57]], "largest_force_eV_per_A": 0.016}, "notes_on_the_results": {"warnings": ["BaTiO₃'s bare levels, and so the dipole, are those of its partly filled plane, and may be far from a real surface's. So may the line-up, where the crystals hardly bond.", "The Fermi level has reached r²SCAN's own conduction band, whose carriers hold it back, so the barriers are less sure. The edges are read just behind the relaxed atoms.", "The joined cell has rearranged, moving an atom of Ag in MgAg by 2.8 Å, and another search could end elsewhere.", "The crystals have begun to react or mix, and the values include that. These atoms have lost at least half of their shortest bonds to their own crystal, and are bonded to the other: 1 Mg of MgAg (from Ag to O)."]}, "run_times": ["structure search with the learned potential PET-MAD and D3 (100 atoms): 173 s on 16 vCPUs (Intel Xeon).", "r²SCAN+rVV10 potentials and edges of a bulk crystal in our DFT code (5 atoms): 17 s on 16 vCPUs (Intel Xeon).", "HSE06 band edges of a bulk crystal in our DFT code (5 atoms): 19 s on 16 vCPUs (Intel Xeon).", "r²SCAN+rVV10 relaxation of a slab in our DFT code, 3 runs (30 to 100 atoms): 34 to 386 s each on 16 vCPUs (AMD EPYC, Intel Xeon).", "r²SCAN+rVV10 single point of a slab in our DFT code, 3 runs (30 to 100 atoms): 24 to 180 s each on 16 vCPUs (AMD EPYC, Intel Xeon)."]}